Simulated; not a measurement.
{"formula": "Rb2B2P2S9", "space_group": "Pmn2_1", "property": "effective masses", "method": {"name": "r²SCAN+rVV10 without spin–orbit coupling or phonons, as the bare bands' conductivity masses, averaged over each edge's carriers at 300 K", "program": "The DFT code and BoltzTraP2 26.3.1", "known_error": "In our tests against HSE06 with spin–orbit coupling, r²SCAN's mean masses were 8% off for the electrons of 12 semiconductors and 13% off for the holes of nine, which were mostly too light."}, "notes": ["A carrier's mass is the harmonic mean over directions.", "The distance to the next band is the least at one k-point, among the states within 0.1 eV of the edge.", "Coordinates of k are in the reciprocal axes of the conventional cell.", "The remaining notes are on the crystal's structure and ground state.", "The gap in r²SCAN+rVV10 is typically 20 to 30% too narrow, by our tests."], "structure": {"cell": {"a": 6.407, "b": 11.864, "c": 9.356}, "sites": [["Rb", "2a", 0, 0.097, 0], ["Rb", "2a", 0, 0.5831, 0.3692], ["B", "4b", 0.2441, 0.7934, 0.0534], ["P", "2a", 0, 0.565, 0.9719], ["P", "2a", 0, 0.791, 0.7545], ["S", "2a", 0, 0.1525, 0.6447], ["S", "2a", 0, 0.4003, 0.9831], ["S", "2a", 0, 0.6116, 0.7539], ["S", "2a", 0, 0.8308, 0.5508], ["S", "2a", 0, 0.8472, 0.1566], ["S", "4b", 0.2362, 0.3705, 0.564], ["S", "4b", 0.2393, 0.1512, 0.3574]], "relaxed_in": "r²SCAN+rVV10", "starting_structure": "a guess, made by putting other elements into another crystal's structure, and relaxing or resizing it with learned potentials"}, "values": {"electron_mass_mₑ": 0.98, "electron_masses_by_direction_mₑ": {"along a": 0.41, "along c": 3.0, "along b": 3.2}, "electron_density_of_states_mass_mₑ": 1.3, "effective_density_of_conduction_states_at_300_K_per_cm3": 3.8e+19, "conduction_bottom_at": "zone-boundary point k = (0, 0.5, 0)", "distance_to_the_next_conduction_band_eV": 0.12, "hole_mass_mₑ": 1.1, "hole_masses_by_direction_mₑ": {"along a": 0.37, "along b": 14, "along c": 18}, "hole_density_of_states_mass_mₑ": 5.6, "effective_density_of_valence_states_at_300_K_per_cm3": 3.4e+20, "valence_top_at": "zone-boundary point k = (0, 0.5, 0)", "distance_to_the_next_valence_band_eV": 0.0}, "ground_state": {"method": "r²SCAN+rVV10", "program": "dft", "energy_above_hull_meV_per_atom": 0, "magnetic_order": "none"}, "run_times": {"this_property": ["r²SCAN+rVV10 single point with band energies, 6 runs (30 atoms, 12 k-points): from 20 s (bands at 24 k-points) to 2.3 min (bands at 320 k-points) on 16 vCPUs (Intel Xeon), summing to 8.4 min.", "r²SCAN+rVV10 single point with band energies (30 atoms, 12 k-points, bands at 1 k-point): 21 s on 4 vCPUs (Intel Xeon).", "BoltzTraP2, band interpolation and Boltzmann transport (30 atoms, 12 bands, 635 irreducible k-points): 9 s on 4 vCPUs (Intel Xeon).", "Together these used 2.3 vCPU-hours."]}}